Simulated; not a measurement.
{"material": "Fddd Sc₂Te₃(001) on R3m InSe(0001)", "family": "junctions of semiconductors and insulators", "design": {"substrate": "InSe R3m", "film": "Sc2Te3", "fit": 1}, "method": "One abrupt interface between two stoichiometric slabs in vacuum, at 0 K, with the film strained to the substrate. Indices are on the axes of each space group's standard setting. Each crystal was relaxed beforehand in r²SCAN+rVV10 in VASP. The learned potential PET-MAD ranked its faces and endings, and with D3 chose the arrangement, and but for magnetic metals and some other magnets set the film's thinning and inner displacements and each slab's far face, which DFT holds as they are. r²SCAN+rVV10 in our DFT code (PAW, 480 eV, dipole correction) relaxed up to 6 Å on each side of the interface, and the same atoms of each slab alone, for up to three pairs of endings. The values are those of the pair with the highest work of separation less the cost of its two cuts, which is the potential's less what the bare slabs gain in DFT. Band edges are those of the unstrained bulk crystals in HSE06, plus any spin–orbit shift from r²SCAN in VASP, lined up by the atoms' potentials in each slab's middle, and followed to the interface along any field there.", "check_against_measurements": {"summary": "The valence offsets were compared with published measurements on 103 pairs, whatever face was measured, and the conduction offsets on 40, many of them derived from measured gaps. They were 0.91 and 0.93 eV off (root mean square). Half of the valence offsets were within 0.38 eV, but 19 missed by over 1 eV, and the worst by 3.9 eV. Sorted afterwards, those with a face that is said to be made neutral by a partly filled plane, or with a warning of a field, did no better than predicting no change, and those with a gap of over 6 eV were about 1.2 eV off. The work and the dipole are unchecked. About a fifth of the library was added after this comparison: most of its magnets, ordered alloys and semimetals, every crystal of over 24 atoms, and those with Pr, Nd or a noble gas.", "properties": {"valence offset": {"bar": "missed, with a mean error in a change of 0.92 eV, against a bar of 0.35 and 1.76 for predicting no change", "least_change_taken_as_resolved": "0.95 eV"}, "conduction offset": {"bar": "missed, with a mean error in a change of 0.70 eV, against a bar of 0.35 and 1.42 for predicting no change", "least_change_taken_as_resolved": "0.95 eV"}}}, "known_limit": "Our DFT code often warns that a k-mesh, which is shifted off Γ, lacks the crystal's symmetry. For 107 bulk crystals with that warning, the HSE06 gaps were within 0.1 eV of VASP's. Its effect on the slabs is untested.", "warnings": ["Nothing tests how far the two crystals would react in time, or whether this interface could be grown. Other faces, endings or oxygen contents can give very different values."], "caution": "Some of these results are doubtful; see the notes after them.", "substrate": {"formula": "InSe", "space_group": "R3m", "lattice_lengths_A": [4.022, 4.022, 25.297], "face": "(0001)", "cells_in_the_ending": 1, "outer_planes_before_relaxing": "Se, In at 1.3 Å", "on_the_relaxed_bare_face": "each element's outermost atom lies at a depth of 0.0 Å for Se and 1.3 Å for In", "hse06_gap_eV": 1.12, "r2scan_rvv10_gap_without_spin_orbit_coupling_eV": 0.8, "spin_orbit_coupling_included": true, "bare_ionisation_energy_eV": 5.68, "bare_electron_affinity_eV": 4.55}, "film": {"formula": "Sc2Te3", "space_group": "Fddd", "lattice_lengths_A": [8.261, 11.688, 24.725], "face": "(001)", "cells_in_the_ending": 1, "outer_planes_before_relaxing": "ScTe₂, Sc₂Te₂ at 2.1 Å", "on_the_relaxed_bare_face": "each element's outermost atom lies at a depth of 0.0 Å for Te and 0.5 Å for Sc", "note": "The lattice lengths are the unstrained crystal's, and the bare levels the strained film's.", "hse06_gap_eV": 0.33, "r2scan_rvv10_gap_without_spin_orbit_coupling_eV": 0.25, "spin_orbit_coupling_included": true, "bare_ionisation_energy_eV": 4.67, "bare_electron_affinity_eV": 4.35}, "fit": "3 cells of Sc₂Te₃(001) on 10 of InSe(0001), with [110] along [10-10], in 140.1 Å² and 240 atoms; the film is strained by −0.6% and −2.6% in the plane and +1.0% along its normal", "values": {"valence_offset_eV": 1.27, "conduction_offset_eV": 0.48, "work_of_separation_J_per_m2": 0.23, "shortest_distance_across_A": 3.28, "interface_dipole_eV": 0.27, "alignment": "a broken gap (type III), with the lower conduction edge in InSe and the higher valence edge in Sc₂Te₃"}, "standard_errors": {"valence_offset_eV": 0.2, "conduction_offset_eV": 0.2, "interface_dipole_eV": 0.2}, "definitions": {"valence_offset_eV": "The film's valence edge less the substrate's.", "conduction_offset_eV": "The film's conduction edge less the substrate's.", "work_of_separation_J_per_m2": "The energy to part the interface into two relaxed slabs, with the film still strained.", "shortest_distance_across_A": "The shortest distance between an atom of the substrate and one of the film.", "interface_dipole_eV": "How far joining raises the film's levels against the substrate's, from where a common vacuum level puts them.", "standard_errors": "Rough allowances for tied endings, a field in a slab, charge in r²SCAN's bands or a semimetal's gap on the k-mesh. They aren't statistical, and leave out the method's own error."}, "search": ["the learned potential PET-MAD, with D3's dispersion, relaxed 32 placings, and has a work of separation of 0.23 J/m² for this one", "InSe ends, before relaxing and in one cell of its face, in Se, In at 1.3 Å", "Sc₂Te₃ ends, before relaxing and in one cell of its face, in ScTe₂, Sc₂Te₂ at 2.1 Å"], "other_endings": [], "bonding": "shortest distance across 3.28 Å (Sc–Se, the film's atom first); contacts within 1.17 times their covalent radii and 0.7 Å of both atoms' shortest: Sc–Se 0.7 per nm² at 3.28 Å", "structure": {"cell_A": [[0.0, 6.966, 0.0], [-20.11, 0.0, 0.0], [0.0, 0.0, 61.44]], "symbols": "Se In In Se Se In In Se Se In In Se Se In In Se Se In In Se Se In In Se Se In In Se Se In In Se Se In In Se Se In In Se Se In In Se Se In In Se Se In In Se Se In In Se Se In In Se Se In In Se Se In In Se Se In In Se Se In In Se Se In In Se Se In In Se Se In In Se Se In In Se Se In In Se Se In In Se Se In In Se Se In In Se Se In In Se Se In In Se Se In In Se Te Te Sc Sc Te Te Sc Sc Te Te Te Te Sc Sc Te Te Sc Sc Te Te Te Te Sc Sc Te Te Sc Sc Te Te Te Te Sc Sc Te Te Sc Sc Te Te Te Te Sc Sc Te Te Sc Sc Te Te Te Te Sc Sc Te Te Sc Sc Te Te Te Te Sc Sc Te Te Sc Sc Te Te Te Te Sc Sc Te Te Sc Sc Te Te Te Te Sc Sc Te Te Sc Sc Te Te Te Te Sc Sc Te Te Sc Sc Te Te Te Te Sc Sc Te Te Sc Sc Te Te Te Te Sc Sc Te Te Sc Sc Te Te", "substrate_atoms": 120, "positions_from_the_learned_potential_A": [[-14.07, 3.49, 6.61], [-16.08, 2.33, 7.88], [-16.09, 2.32, 10.68], [-12.07, 0.0, 11.95], [-16.09, 2.32, 15.05], [-14.08, 1.16, 16.32], [-14.08, 1.16, 19.11], [-16.09, 2.32, 20.38], [-14.08, 1.16, 23.49], [-16.08, 0.0, 24.74], [-18.12, 3.46, 27.52], [-14.08, 1.14, 28.91], [-16.08, 0.01, 6.61], [-18.09, 5.81, 7.88], [-18.1, 5.81, 10.68], [-14.08, 3.48, 11.95], [-18.1, 5.81, 15.05], [-16.09, 4.64, 16.32], [-16.09, 4.64, 19.11], [-18.1, 5.81, 20.38], [-16.09, 4.64, 23.49], [-18.11, 3.49, 24.73], [-0.01, 6.94, 27.55], [-16.09, 4.58, 28.76], [-10.05, 3.49, 6.61], [-12.06, 2.33, 7.88], [-12.07, 2.32, 10.68], [-8.04, 0.0, 11.95], [-12.07, 2.32, 15.05], [-10.06, 1.16, 16.32], [-10.06, 1.16, 19.11], [-12.07, 2.32, 20.38], [-10.06, 1.16, 23.49], [-12.08, 0.01, 24.72], [-14.06, 3.45, 27.54], [-10.13, 1.17, 28.74], [-12.06, 0.01, 6.61], [-14.07, 5.81, 7.88], [-14.08, 5.81, 10.68], [-10.06, 3.48, 11.95], [-14.08, 5.81, 15.05], [-12.07, 4.64, 16.32], [-12.07, 4.64, 19.11], [-14.08, 5.81, 20.38], [-12.07, 4.64, 23.49], [-14.08, 3.47, 24.75], [-16.06, 6.92, 27.53], [-12.07, 4.69, 28.76], [-6.03, 3.49, 6.61], [-8.04, 2.33, 7.88], [-8.04, 2.32, 10.68], [-4.02, 0.0, 11.95], [-8.04, 2.32, 15.05], [-6.03, 1.16, 16.32], [-6.03, 1.16, 19.11], [-8.04, 2.32, 20.38], [-6.03, 1.16, 23.49], [-8.04, 6.95, 24.78], [-10.05, 3.5, 27.52], [-6.04, 1.18, 28.88], [-8.04, 0.01, 6.61], [-10.05, 5.81, 7.88], [-10.06, 5.81, 10.68], [-6.03, 3.48, 11.95], [-10.06, 5.81, 15.05], [-8.04, 4.64, 16.32], [-8.04, 4.64, 19.11], [-10.06, 5.81, 20.38], [-8.04, 4.64, 23.49], [-10.05, 3.49, 24.74], [-12.1, 0.01, 27.48], [-8.07, 4.59, 28.92], [-2.01, 3.49, 6.61], [-4.02, 2.33, 7.88], [-4.02, 2.32, 10.68], [-0.0, 0.0, 11.95], [-4.02, 2.32, 15.05], [-2.01, 1.16, 16.32], [-2.01, 1.16, 19.11], [-4.02, 2.32, 20.38], [-2.01, 1.16, 23.49], [-4.02, 0.01, 24.76], [-6.05, 3.47, 27.55], [-2.0, 1.12, 28.86], [-4.02, 0.01, 6.61], [-6.03, 5.81, 7.88], [-6.03, 5.81, 10.68], [-2.01, 3.48, 11.95], [-6.03, 5.81, 15.05], [-4.02, 4.64, 16.32], [-4.02, 4.64, 19.11], [-6.03, 5.81, 20.38], [-4.02, 4.64, 23.49], [-6.04, 3.48, 24.76], [-8.04, 6.95, 27.61], [-4.04, 4.64, 28.8], [-18.09, 3.49, 6.61], [-20.11, 2.33, 7.88], [-0.0, 2.32, 10.68], [-16.09, 0.0, 11.95], [-0.0, 2.32, 15.05], [-18.1, 1.16, 16.32], [-18.1, 1.16, 19.11], [0.0, 2.32, 20.38], [-18.1, 1.16, 23.49], [-0.01, 6.96, 24.76], [-2.0, 3.46, 27.6], [-18.06, 1.13, 28.74], [-20.11, 0.01, 6.61], [-2.01, 5.81, 7.88], [-2.01, 5.81, 10.68], [-18.1, 3.48, 11.95], [-2.01, 5.81, 15.05], [-20.11, 4.64, 16.32], [0.0, 4.64, 19.11], [-2.01, 5.81, 20.38], [-0.0, 4.64, 23.49], [-2.0, 3.48, 24.78], [-4.03, 0.01, 27.56], [-20.09, 4.65, 28.91], [-9.17, 4.48, 54.83], [-12.38, 0.04, 54.82], [-10.78, 2.27, 54.27], [-14.13, 1.1, 52.77], [-12.56, 3.5, 52.54], [-9.0, 1.03, 52.54], [-10.78, 5.75, 52.74], [-10.78, 2.26, 50.54], [-12.46, 6.89, 50.61], [-9.1, 4.6, 50.61], [-9.08, 1.13, 48.52], [-12.47, 3.4, 48.52], [-10.78, 5.74, 48.5], [-10.78, 2.26, 46.46], [-9.08, 4.56, 46.44], [-12.47, 6.92, 46.44], [-7.43, 6.9, 46.43], [-10.77, 5.74, 44.38], [-12.47, 3.39, 44.37], [-9.08, 1.13, 44.37], [-12.44, 6.94, 42.28], [-9.12, 4.55, 42.28], [-14.13, 4.59, 42.26], [-10.78, 5.74, 40.21], [-9.12, 1.12, 40.2], [-12.43, 3.41, 40.2], [-7.43, 3.42, 40.18], [-7.42, 6.91, 38.14], [-9.12, 4.56, 38.12], [-12.44, 6.93, 38.12], [-12.43, 3.44, 36.07], [-9.11, 1.1, 36.08], [-7.42, 3.44, 36.07], [-14.12, 4.59, 33.95], [-12.38, 6.87, 33.99], [-9.17, 4.67, 34.05], [-10.75, 2.26, 33.94], [-14.12, 1.12, 32.1], [-8.98, 1.2, 31.94], [-12.46, 3.36, 31.93], [-2.47, 6.81, 54.83], [-5.68, 2.37, 54.82], [-4.08, 4.59, 54.27], [-7.43, 3.42, 52.77], [-5.86, 5.82, 52.54], [-2.29, 3.35, 52.54], [-4.08, 1.1, 52.74], [-4.07, 4.58, 50.54], [-5.75, 2.25, 50.61], [-2.39, 6.92, 50.61], [-2.38, 3.45, 48.52], [-5.77, 5.72, 48.52], [-4.08, 1.1, 48.5], [-4.08, 4.58, 46.46], [-2.38, 6.89, 46.44], [-5.77, 2.28, 46.44], [-0.72, 2.26, 46.43], [-4.07, 1.1, 44.38], [-5.77, 5.72, 44.37], [-2.38, 3.45, 44.37], [-5.73, 2.3, 42.28], [-2.41, 6.88, 42.28], [-7.42, 6.91, 42.26], [-4.07, 1.1, 40.21], [-2.41, 3.44, 40.2], [-5.73, 5.73, 40.2], [-0.72, 5.75, 40.18], [-0.72, 2.26, 38.14], [-2.42, 6.88, 38.12], [-5.73, 2.29, 38.12], [-5.71, 5.77, 36.09], [-2.42, 3.41, 36.09], [-0.72, 5.74, 36.07], [-7.39, 6.92, 33.99], [-5.68, 2.24, 34.03], [-2.46, 6.94, 34.03], [-4.07, 4.59, 33.93], [-7.42, 3.51, 32.21], [-2.38, 3.45, 31.92], [-5.75, 5.74, 31.91], [-15.88, 2.16, 54.83], [-19.09, 4.69, 54.82], [-17.48, 6.91, 54.27], [-0.73, 5.75, 52.77], [-19.27, 1.17, 52.54], [-15.7, 5.67, 52.54], [-17.48, 3.43, 52.74], [-17.48, 6.91, 50.54], [-19.16, 4.57, 50.61], [-15.8, 2.28, 50.61], [-15.79, 5.77, 48.52], [-19.18, 1.07, 48.52], [-17.48, 3.42, 48.5], [-17.48, 6.9, 46.46], [-15.79, 2.24, 46.44], [-19.17, 4.6, 46.44], [-14.13, 4.58, 46.43], [-17.48, 3.42, 44.38], [-19.18, 1.07, 44.37], [-15.78, 5.77, 44.37], [-19.14, 4.62, 42.28], [-15.82, 2.23, 42.28], [-0.72, 2.26, 42.26], [-17.48, 3.42, 40.21], [-15.82, 5.76, 40.2], [-19.14, 1.08, 40.2], [-14.13, 1.1, 40.18], [-14.13, 4.58, 38.14], [-15.82, 2.24, 38.12], [-19.14, 4.61, 38.12], [-19.14, 1.11, 36.09], [-15.81, 5.74, 36.07], [-14.13, 1.11, 36.04], [-0.75, 2.26, 33.99], [-19.07, 4.51, 34.05], [-15.86, 2.31, 33.99], [-17.5, 6.92, 33.94], [-0.71, 5.68, 32.21], [-15.78, 5.83, 31.94], [-19.26, 1.02, 31.94]], "relaxed_positions_A": [[-14.07, 3.49, 6.61], [-16.08, 2.33, 7.88], [-16.09, 2.32, 10.68], [-12.07, 0.0, 11.95], [-16.09, 2.32, 15.05], [-14.08, 1.16, 16.32], [-14.08, 1.16, 19.11], [-16.09, 2.32, 20.38], [-14.08, 1.16, 23.49], [-16.07, 0.0, 24.75], [-18.11, 3.47, 27.5], [-14.08, 1.14, 28.89], [-16.08, 0.01, 6.61], [-18.09, 5.81, 7.88], [-18.1, 5.81, 10.68], [-14.08, 3.48, 11.95], [-18.1, 5.81, 15.05], [-16.09, 4.64, 16.32], [-16.09, 4.64, 19.11], [-18.1, 5.81, 20.38], [-16.09, 4.64, 23.49], [-18.11, 3.49, 24.74], [-0.0, 6.95, 27.54], [-16.09, 4.59, 28.74], [-10.05, 3.49, 6.61], [-12.06, 2.33, 7.88], [-12.07, 2.32, 10.68], [-8.04, 0.0, 11.95], [-12.07, 2.32, 15.05], [-10.06, 1.16, 16.32], [-10.06, 1.16, 19.11], [-12.07, 2.32, 20.38], [-10.06, 1.16, 23.49], [-12.08, 0.01, 24.72], [-14.06, 3.45, 27.54], [-10.12, 1.17, 28.73], [-12.06, 0.01, 6.61], [-14.07, 5.81, 7.88], [-14.08, 5.81, 10.68], [-10.06, 3.48, 11.95], [-14.08, 5.81, 15.05], [-12.07, 4.64, 16.32], [-12.07, 4.64, 19.11], [-14.08, 5.81, 20.38], [-12.07, 4.64, 23.49], [-14.07, 3.47, 24.75], [-16.05, 6.93, 27.52], [-12.06, 4.69, 28.75], [-6.03, 3.49, 6.61], [-8.04, 2.33, 7.88], [-8.04, 2.32, 10.68], [-4.02, 0.0, 11.95], [-8.04, 2.32, 15.05], [-6.03, 1.16, 16.32], [-6.03, 1.16, 19.11], [-8.04, 2.32, 20.38], [-6.03, 1.16, 23.49], [-8.04, 6.96, 24.78], [-10.06, 3.5, 27.51], [-6.03, 1.18, 28.85], [-8.04, 0.01, 6.61], [-10.05, 5.81, 7.88], [-10.06, 5.81, 10.68], [-6.03, 3.48, 11.95], [-10.06, 5.81, 15.05], [-8.04, 4.64, 16.32], [-8.04, 4.64, 19.11], [-10.06, 5.81, 20.38], [-8.04, 4.64, 23.49], [-10.05, 3.49, 24.74], [-12.11, 0.01, 27.48], [-8.06, 4.61, 28.87], [-2.01, 3.49, 6.61], [-4.02, 2.33, 7.88], [-4.02, 2.32, 10.68], [0.0, 0.0, 11.95], [-4.02, 2.32, 15.05], [-2.01, 1.16, 16.32], [-2.01, 1.16, 19.11], [-4.02, 2.32, 20.38], [-2.01, 1.16, 23.49], [-4.02, 0.0, 24.76], [-6.05, 3.48, 27.54], [-2.0, 1.13, 28.83], [-4.02, 0.01, 6.61], [-6.03, 5.81, 7.88], [-6.03, 5.81, 10.68], [-2.01, 3.48, 11.95], [-6.03, 5.81, 15.05], [-4.02, 4.64, 16.32], [-4.02, 4.64, 19.11], [-6.03, 5.81, 20.38], [-4.02, 4.64, 23.49], [-6.04, 3.48, 24.75], [-8.04, 6.96, 27.6], [-4.03, 4.64, 28.79], [-18.09, 3.49, 6.61], [-20.11, 2.33, 7.88], [0.0, 2.32, 10.68], [-16.09, 0.0, 11.95], [0.0, 2.32, 15.05], [-18.1, 1.16, 16.32], [-18.1, 1.16, 19.11], [0.0, 2.32, 20.38], [-18.1, 1.16, 23.49], [-0.0, 6.96, 24.75], [-2.0, 3.47, 27.58], [-18.06, 1.14, 28.73], [-20.11, 0.01, 6.61], [-2.01, 5.81, 7.88], [-2.01, 5.81, 10.68], [-18.1, 3.48, 11.95], [-2.01, 5.81, 15.05], [-20.11, 4.64, 16.32], [0.0, 4.64, 19.11], [-2.01, 5.81, 20.38], [0.0, 4.64, 23.49], [-2.0, 3.48, 24.77], [-4.03, 0.01, 27.55], [-20.1, 4.65, 28.87], [-9.17, 4.49, 54.87], [-12.38, 0.05, 54.86], [-10.77, 2.28, 54.31], [-14.13, 1.11, 52.81], [-12.56, 3.51, 52.58], [-8.99, 1.04, 52.58], [-10.77, 5.76, 52.79], [-10.77, 2.27, 50.58], [-12.45, 6.9, 50.65], [-9.09, 4.61, 50.65], [-9.08, 1.13, 48.56], [-12.47, 3.41, 48.57], [-10.77, 5.75, 48.54], [-10.77, 2.27, 46.5], [-9.08, 4.57, 46.48], [-12.46, 6.93, 46.48], [-7.42, 6.91, 46.47], [-10.77, 5.75, 44.42], [-12.47, 3.4, 44.41], [-9.07, 1.14, 44.41], [-12.43, 6.95, 42.32], [-9.11, 4.56, 42.32], [-14.12, 4.59, 42.3], [-10.77, 5.75, 40.25], [-9.11, 1.12, 40.24], [-12.43, 3.41, 40.24], [-7.42, 3.43, 40.23], [-7.42, 6.91, 38.18], [-9.11, 4.57, 38.16], [-12.43, 6.94, 38.16], [-12.43, 3.45, 36.08], [-9.11, 1.1, 36.09], [-7.41, 3.44, 36.12], [-14.12, 4.59, 33.98], [-12.38, 6.87, 34.02], [-9.17, 4.67, 34.08], [-10.75, 2.27, 33.96], [-14.12, 1.11, 32.17], [-8.98, 1.2, 31.95], [-12.47, 3.35, 31.94], [-2.46, 6.82, 54.87], [-5.67, 2.37, 54.86], [-4.07, 4.6, 54.31], [-7.42, 3.43, 52.81], [-5.85, 5.83, 52.58], [-2.29, 3.36, 52.58], [-4.07, 1.11, 52.79], [-4.07, 4.59, 50.58], [-5.75, 2.26, 50.65], [-2.39, 6.93, 50.65], [-2.37, 3.46, 48.56], [-5.76, 5.73, 48.57], [-4.07, 1.11, 48.54], [-4.07, 4.59, 46.5], [-2.37, 6.9, 46.48], [-5.76, 2.28, 46.48], [-0.72, 2.27, 46.47], [-4.06, 1.11, 44.42], [-5.76, 5.72, 44.41], [-2.37, 3.46, 44.41], [-5.73, 2.3, 42.32], [-2.41, 6.88, 42.32], [-7.42, 6.92, 42.3], [-4.07, 1.11, 40.25], [-2.41, 3.45, 40.24], [-5.72, 5.74, 40.24], [-0.72, 5.75, 40.23], [-0.71, 2.27, 38.18], [-2.41, 6.89, 38.16], [-5.73, 2.3, 38.16], [-5.71, 5.77, 36.1], [-2.42, 3.41, 36.1], [-0.72, 5.74, 36.12], [-7.39, 6.93, 34.02], [-5.67, 2.24, 34.06], [-2.46, 6.95, 34.06], [-4.07, 4.59, 33.95], [-7.42, 3.49, 32.26], [-2.37, 3.47, 31.92], [-5.77, 5.72, 31.91], [-15.87, 2.17, 54.87], [-19.08, 4.7, 54.86], [-17.48, 6.92, 54.31], [-0.72, 5.76, 52.81], [-19.26, 1.18, 52.58], [-15.69, 5.68, 52.58], [-17.48, 3.43, 52.79], [-17.47, 6.92, 50.58], [-19.15, 4.58, 50.65], [-15.79, 2.28, 50.65], [-15.78, 5.78, 48.56], [-19.17, 1.08, 48.57], [-17.48, 3.43, 48.54], [-17.48, 6.91, 46.5], [-15.78, 2.25, 46.48], [-19.17, 4.61, 46.48], [-14.12, 4.59, 46.47], [-17.47, 3.43, 44.42], [-19.17, 1.08, 44.41], [-15.78, 5.78, 44.41], [-19.13, 4.63, 42.32], [-15.81, 2.24, 42.32], [-0.71, 2.27, 42.3], [-17.47, 3.43, 40.25], [-15.81, 5.77, 40.24], [-19.13, 1.09, 40.24], [-14.12, 1.11, 40.23], [-14.12, 4.59, 38.18], [-15.82, 2.25, 38.16], [-19.13, 4.62, 38.16], [-19.13, 1.12, 36.1], [-15.81, 5.74, 36.08], [-14.12, 1.11, 36.1], [-0.74, 2.26, 34.02], [-19.07, 4.52, 34.08], [-15.86, 2.32, 34.02], [-17.49, 6.92, 33.97], [-0.71, 5.69, 32.26], [-15.77, 5.84, 31.95], [-19.26, 1.02, 31.95]], "largest_force_eV_per_A": 0.031}, "notes_on_the_results": {"warnings": ["r²SCAN all but closes Sc₂Te₃'s gap, so its edges are less sure.", "In r²SCAN's narrower gaps the two crystals' bands overlap, so charge that passes between them may make the offsets too small."]}, "run_times": ["structure search with the learned potential PET-MAD and D3 (240 atoms): 311 s on 16 vCPUs (AMD EPYC).", "r²SCAN+rVV10 potentials and edges of a bulk crystal in our DFT code, 2 runs (4 to 20 atoms): 8 to 26 s each on 16 vCPUs (Intel Xeon).", "HSE06 band edges of a bulk crystal in our DFT code (4 atoms): 13 s on 16 vCPUs (AMD EPYC).", "HSE06 band edges of a bulk crystal in our DFT code (20 atoms): 36 s on 60 vCPUs (AMD EPYC).", "r²SCAN+rVV10 relaxation of a slab in our DFT code (240 atoms): 515 s on 60 vCPUs (Intel Xeon).", "r²SCAN+rVV10 single point of a slab in our DFT code (240 atoms): 450 s on 60 vCPUs (Intel Xeon).", "r²SCAN+rVV10 relaxation of a slab in our DFT code, 2 runs (120 atoms): 211 to 330 s each on 16 vCPUs (Intel Xeon).", "r²SCAN+rVV10 single point of a slab in our DFT code, 2 runs (120 atoms): 427 to 568 s each on 16 vCPUs (Intel Xeon).", "r²SCAN+rVV10 relaxation of a slab in our DFT code, with no result as it stopped with an error, 2 runs: 245 to 311 s each on 16 vCPUs (Intel Xeon)."]}